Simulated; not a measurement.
{"formula": "SrSF", "space_group": "C2/m", "property": "elastic stiffness", "method": {"name": "r²SCAN, from the stresses under strains of about 1% with the atoms relaxed, at 0 K", "program": "dft", "known_error": "In our tests of r²SCAN on semiconductors and insulators without moments, the bulk modulus was typically 6% from the measured one (167 crystals), and the shear modulus 4%, mostly too high (57)."}, "notes": ["The constants are the independent ones, in Voigt's notation, with x along a and y in the plane of a and b.", "The first three moduli are a polycrystal's, as Hill's means of Reuss's and Voigt's bounds, and they give the sound speeds and the Debye temperature. The hydrostatic bulk modulus is a single crystal's, in the limit of zero pressure. The minimum conductivity is Cahill's estimate of what vibrations alone would carry in the same solid fully disordered, at high temperature, and isn't the crystal's.", "An elastically stable crystal can still have unstable vibrations.", "The remaining notes are on the crystal's structure and ground state.", "The gap in r²SCAN is typically 20 to 30% too narrow, by our tests."], "values": {"bulk_modulus_GPa": 51.4, "shear_modulus_GPa": 28.7, "young_modulus_GPa": 72.5, "poisson_ratio": 0.27, "elastically_stable": true, "elastic_constants_GPa": {"C11": 98.9, "C12": 35.3, "C13": 33.5, "C22": 109, "C23": 36.3, "C33": 64.8, "C44": 30.4, "C55": 30.1, "C66": 36.8, "C15": -0.8, "C25": -3.2, "C35": 14.0, "C46": -3.1}, "density_g_per_cm3": 3.92, "hydrostatic_bulk_modulus_GPa": 49.2, "bulk_modulus_bounds_GPa": [49.2, 53.7], "shear_modulus_bounds_GPa": [26.7, 30.6], "universal_anisotropy_index": 0.83, "bulk_over_shear_modulus": 1.79, "young_moduli_along_x_y_z_GPa": [77.1, 81.9, 39.8], "linear_compressibilities_along_x_y_z_per_TPa": [4.71, 3.44, 12.2], "longitudinal_sound_speed_km_per_s": 4.78, "transverse_sound_speed_km_per_s": 2.7, "mean_sound_speed_km_per_s": 3.01, "debye_temperature_K": 332, "minimum_lattice_thermal_conductivity_W_per_m_K": 0.78}, "structure": {"cell": {"a": 5.753, "b": 5.816, "c": 7.223, "beta": 103.77}, "sites": [["Sr", "4i", 0.2017, 0, 0.7971], ["S", "4i", 0.3629, 0, 0.3747], ["F", "4g", 0, 0.2409, 0]], "relaxed_in": "r²SCAN", "starting_structure": "a guess, made by putting other elements into another crystal's structure, and relaxing or resizing it with learned potentials"}, "ground_state": {"method": "r²SCAN", "program": "dft", "energy_above_hull_meV_per_atom": 14, "magnetic_order": "none"}, "run_times": {"this_property": ["r²SCAN relaxation in a fixed cell for the elastic constants, 5 runs (6 atoms, 192 k-points): from 11 s (1 step) to 26 s (4 steps) on 4 vCPUs (Intel Xeon), summing to 94 s.", "r²SCAN relaxation in a fixed cell for the elastic constants, 4 runs (6 atoms, 192 k-points): from 7 s (5 steps) to 26 s (4 steps) on 16 vCPUs, summing to 50 s.", "Together these used 20 vCPU-minutes."]}}